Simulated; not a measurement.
{"formula": "BaSnTe2", "space_group": "P2_1/c", "property": "orbital make-up of the electronic states", "method": {"name": "r²SCAN+rVV10, with Löwdin's projections of the states", "program": "our DFT code", "known_error": "In our tests on 61 crystals, our DFT code and VASP agreed within 0.05 eV on a centre and 1 point on a share nine times in ten, but another choice of orbitals often changes a share by 10 to 60% of itself, and typically moves a centre by 0.1 eV, or by 0.3 for an early metal's d and 0.7 for a metal's p."}, "notes": ["Our DFT code projects the states on free atoms' orbitals, made orthogonal by Löwdin's method, and our own script averages over energy, so counts and shares are approximate.", "A shell's centre is the mean energy of the middle 80% of its filled states, over all its element's atoms, and its marks are the means around their 10% and 90% points. Its count includes its share of the bonds, so a formally empty shell has one too.", "Energies are from the valence-band top, and states are counted down to −17 eV. A shell may have gaps between its marks, so its centre is a mean and needn't be a level. Weight in a distant band can pull a mark far out, and the centre too.", "The shares of the highest filled and the lowest empty state are means over any states that are degenerate with them. Those within 0.3 eV can differ, since a flatter band nearby can outweigh that state.", "The rest of the states lies in shells that aren't named, such as most elements' outer s, or in no orbital, as between the atoms. Most metals' empty p shells aren't projected on, so their neighbours' counts and shares take in part of that weight.", "The empty d shell of Ba is projected on for the shares, and not for the counts.", "The d shell of Ba is wide enough to take in part of the neighbours' states, so its weight in the filled states can be too high.", "These states are calculated without spin–orbit coupling, which would split Ba 5p, Sn 5p and Te 5p.", "The remaining notes are on the crystal's structure and ground state.", "The gap in r²SCAN+rVV10 is typically 20 to 30% too narrow, by our tests."], "caution": "The crystal's structure or ground state is in some doubt; see the notes after the results.", "values": {"filled_shells": {"Ba 5p": {"electrons_per_atom": 6.0, "centre_eV": -12.98, "lower_mark_eV": -13.2, "upper_mark_eV": -12.4}, "Sn 5s": {"electrons_per_atom": 1.8, "centre_eV": -5.82, "lower_mark_eV": -9.2, "upper_mark_eV": -0.9}, "Sn 5p": {"electrons_per_atom": 2.1, "centre_eV": null, "lower_mark_eV": null, "upper_mark_eV": -0.5}, "Te 5s": {"electrons_per_atom": 1.8, "centre_eV": -10.28, "lower_mark_eV": -11.3, "upper_mark_eV": -8.1}, "Te 5p": {"electrons_per_atom": 4.8, "centre_eV": -1.64, "lower_mark_eV": -3.9, "upper_mark_eV": -0.5}}, "shares_within_0.3_eV_of_the_valence_band_top_percent": {"Te 5p": 68, "Sn 5p": 14, "Sn 5s": 10, "Ba 5d": 5, "the rest": 2}, "shares_within_0.3_eV_of_the_conduction_band_bottom_percent": {"Sn 5p": 56, "Te 5p": 15, "Ba 5d": 14, "Te 5s": 5, "Sn 5s": 4, "the rest": 6}, "shares_of_the_highest_filled_state_percent": {"Te 5p": 67, "Sn 5s": 15, "Sn 5p": 13, "Ba 5d": 4, "the rest": 2}, "shares_of_the_lowest_empty_state_percent": {"Sn 5p": 56, "Ba 5d": 20, "Te 5p": 11, "Sn 5s": 5, "Te 5s": 3, "the rest": 5}}, "structure": {"cell": {"a": 6.802, "b": 12.942, "c": 6.847, "beta": 98.03}, "sites": [["Ba", "4e", 0.1082, 0.1045, 0.2879], ["Sn", "4e", 0.5773, 0.135, 0.8346], ["Te", "4e", 0.1495, 0.1306, 0.7961], ["Te", "4e", 0.3848, 0.6433, 0.0989]], "relaxed_in": "r²SCAN+rVV10", "starting_structure": "a guess, made by putting other elements into another crystal's structure, and relaxing or resizing it with learned potentials"}, "ground_state": {"method": "r²SCAN+rVV10", "program": "our DFT code", "energy_above_hull_meV_per_atom": 24, "magnetic_order": "none"}, "notes_on_the_results": {"notes": ["Part of Sn 5p lies far down, among the s bands, which pull its lower mark down to −8.8 eV, and can pull its centre too, which comes out at −2.59 eV, so neither is given as a value.", "The highest energy at which Ba 5p holds most of the states is −12.80 eV, and the next band begins 1.45 eV above that.", "The remaining notes are on the crystal's structure and ground state.", "The crystal's relaxation moved far from the starting structure."]}, "run_times": {"this_property": ["Our DFT code, r²SCAN+rVV10 single point with density of states, 2 runs (16 atoms, 48 k-points, 360-point k-mesh for the density of states): 68 to 77 s each on 16 vCPUs (AMD EPYC).", "Of these, the runs added for the analysis of the shells (methods run: r²SCAN+rVV10) used 21 vCPU-minutes.", "Of these, the runs added for the analysis of the band edges (methods run: r²SCAN+rVV10) used 18 vCPU-minutes.", "A calculation may also rest on runs that weren't added for it."]}}